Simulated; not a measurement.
{"formula": "La4MnSe7", "space_group": "Cm", "property": "surface energy and band edges", "of": {"face": "(3 1 -1)", "terminations": ["half a plane of Se, with La at 0.13 Å and Se at 0.47 Å beneath it as cut", "half a plane of Se, with Se at 1.07 Å, La at 1.20 Å and Se at 1.60 Å beneath it as cut"]}, "method": {"name": "r²SCAN+rVV10 on a slab", "program": "dft"}, "notes": ["The cut leaves half of one plane on each side, and a face that ends in a whole plane can have very different values.", "The cut breaks 9.6 La–Se (2.93 to 3.17 Å) and 2.3 Mn–Se (2.67 to 2.82 Å) bonds per nm², for the two new faces together.", "The slab's two sides differ, so its energy and stress are their means, and any pair of numbers is in the order of the terminations.", "The slab is bare and stoichiometric. A learned potential (PET-OMat) chose its cut.", "The remaining notes are on the crystal's structure and ground state.", "Without a U, the gap in r²SCAN+rVV10 of a compound with moments on an open d shell can be several times too narrow.", "r²SCAN+rVV10 can choose the wrong magnetic order, or give one to a crystal that really has none."], "caution": "Some of these results are doubtful; see the notes after them.", "values": {"mean_surface_energy_J_per_m2": null, "ionisation_energy_eV": null, "electron_affinity_eV": null}, "structure": {"cell": {"a": 13.618, "b": 4.175, "c": 12.253, "beta": 105.72}, "sites": [["La", "2a", 0, 0, 0], ["La", "2a", 0.1083, 0, 0.4507], ["La", "2a", 0.3104, 0, 0.2194], ["La", "2a", 0.6934, 0, 0.8046], ["Mn", "2a", 0.8775, 0, 0.5823], ["Se", "2a", 0.0307, 0, 0.7725], ["Se", "2a", 0.2762, 0, 0.6614], ["Se", "2a", 0.3365, 0, 0.962], ["Se", "2a", 0.4762, 0, 0.5039], ["Se", "2a", 0.6614, 0, 0.0636], ["Se", "2a", 0.7394, 0, 0.3757], ["Se", "2a", 0.9646, 0, 0.2251]], "relaxed_in": "r²SCAN+rVV10", "starting_structure": "a guess, made by putting other elements into another crystal's structure, and relaxing or resizing it with learned potentials", "slab": {"atoms": 144, "thickness_A": 18.4, "surface_cell": {"a": 9.25, "b": 23.68, "gamma": 86.9}}}, "ground_state": {"method": "r²SCAN+rVV10", "program": "dft", "energy_above_hull_meV_per_atom": 69, "magnetic_order": "antiferromagnetic"}, "notes_on_the_results": {"notes": ["As cut, the slab has an electric field inside, from a polar cut or from charge that passes between its sides, and it wasn't relaxed. Another termination of this face needn't have one. Such a field tilts a slab's levels, and makes its energy depend on its thickness. So its figures are unreliable, and none is given as a value."], "on_the_method": {"known_error": "None applies, since it gives no value."}}, "run_times": {"this_property": ["The learned potential PET-OMat, first guess at the structure, which DFT may not use (24 atoms): 11 s on 4 vCPUs (AMD EPYC).", "The learned potential PET-OMat, screening and relaxations of candidate slabs, 6 runs: from 12 s (at most 96 atoms) to 4.5 min (at most 96 atoms, 13 faces) on 16 vCPUs (Intel Xeon), summing to 11 min.", "r²SCAN+rVV10 single point, 17 runs (spin-polarised): from 13 s (24 atoms, 21 k-points) to 22 min (96 atoms, 9 k-points, cell with vacuum) on 16 vCPUs, summing to 78 min.", "r²SCAN+rVV10 single point, 7 runs (spin-polarised): from 3.9 min (24 atoms, 396 k-points) to 80 min (144 atoms, 18 k-points, cell with vacuum) on 32 vCPUs (Intel Xeon), summing to 2.5 h.", "r²SCAN+rVV10 relaxation in a fixed cell, 2 runs (2 k-points, spin-polarised, cell with vacuum): 4.5 min (120 atoms, 6 steps) and 9.0 min (192 atoms, 7 steps) on 32 vCPUs (Intel Xeon).", "r²SCAN+rVV10 relaxation in a fixed cell, 2 runs (2 k-points, spin-polarised, cell with vacuum): 5.8 min (96 atoms, 8 steps) and 17 min (144 atoms, 6 steps) on 16 vCPUs (Intel Xeon).", "r²SCAN+rVV10 single point with band energies (192 atoms, 2 k-points, bands at 10 k-points, spin-polarised, cell with vacuum): 51 min on 32 vCPUs (Intel Xeon).", "r²SCAN+rVV10 single point with band energies, 2 runs (spin-polarised): 28 s (24 atoms, 12 k-points, bands at 1 k-point) and 27 min (144 atoms, 3 k-points, bands at 10 k-points, cell with vacuum) on 16 vCPUs (Intel Xeon).", "HSE06 single point with band energies (24 atoms, 12 k-points, bands at 3 k-points, spin-polarised): 88 s on 32 vCPUs (Intel Xeon).", "PBEsol+U single point (24 atoms, 4 k-points, spin-polarised): 16 s on 4 vCPUs (AMD EPYC).", "HSE06 single point (24 atoms, 12 k-points, spin-polarised): 49 s on 32 vCPUs (AMD EPYC).", "Together these used 154 vCPU-hours.", "These runs were for 7 cuts of its faces together."]}}